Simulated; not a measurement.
{"film": "amorphous In–Ga–Zn oxide (In:Ga:Zn = 3:1:1)", "defect": "an oxygen vacancy", "series": "Oxygen vacancies in amorphous In–Ga–Zn oxide (In:Ga:Zn = 3:1:1), from site to site", "method": "Plane-wave PAW DFT in our DFT code, at the one k-point (¼, ¼, ¼) and at the film's own fixed lattice. r²SCAN found the structures, with the middle of a smooth cutoff at 330 eV in the searches and then at 540 eV. HSE06, DD-PBE0 and HISS are single points at those structures, at 510 eV. DD-PBE0 has 1/ε∞ = 0.26 of exact exchange, by the film's calculated ε∞, and HISS is a double range-separated hybrid. An even number of electrons was relaxed without spin, and then tested for a lower magnetic state in r²SCAN, but in the hybrids only at saddles with a narrow gap. \"HSE06, relaxed\" is no single point, but has each structure converged again in HSE06. At each charge DFT relaxed starting structures about the site, and for a full shell that stayed there a learned potential proposed more. The lowest form at the site was taken, which needn't be the lowest in the cell. Where hops were searched, it then settled, step by step, into any lower minimum that it reaches with its electrons kept, either over less than 0.2 eV or, if that minimum is no hop away, by a way no higher than its lowest hop. Values are for the settled form unless they say otherwise. A vacancy lies at that O site of the perfect film which is left over when all O are matched to those by the least movement, so it can move while trapped electrons stay on some of the same metals. An ionised one often settles at another site, and its main level then includes that move. Annealing, which wasn't done, would let an ionised one find lower sites and the glass close up further about it, and so raise its levels. A hop moves an O or H by over 1.5 Å to another site, or changes what an H is bonded to. It keeps any trapped electrons at every minimum and saddle on its way, and in r²SCAN has a barrier back of at least 0.15 eV. Its barrier is r²SCAN's highest saddle over the start, with no zero-point energy or correction for images. Where it has several, those within 0.1 eV of that one were tested too, and some lower ones, as where its prefactor is large. Its rate adds the waiting time over any of them that lengthens the wait by a quarter or more in some method. An untested one may still be the slowest. A rate is along that one way, and counts no time in any minimum but the start. A hop's end may fall further. A single hop may be undone, so these aren't the activation energies of diffusion. Climbing-image nudged elastic bands (NEBs) ran towards the likeliest neighbouring minima. A saddle was sought at each hump, and any that converged was relaxed down both sides, until saddles, or NEBs with no hump, joined the two ends, or a few rounds had run. The lowest hops found are given, with each sort of end in turn. Rates are from harmonic transition-state theory with quantum modes and no thermal expansion, times Skodje and Truhlar's tunnelling factor for a parabolic barrier. A prefactor is one saddle's rate divided by exp(−barrier/kT), so it includes the zero-point energy, which the barrier leaves out. Every method's rate has r²SCAN's prefactor, in which any other mode within 15 cm⁻¹ of zero counts as 15. The modes are the whole cell's, at the lower cutoff. Structures and charges are r²SCAN's. In, Ga and Zn count as bonded to O within 2.65, 2.35 and 2.5 Å, and to H within 2.45, 2.2 and 2.25. A bond to O is broken or made if it passes that by 0.15 Å on both sides. Coordinates are in Å from the O, the vacant site, the H or the middle of two H.", "film's_making": "The film is modelled by 8 cubic, periodic and stoichiometric cells of 168 atoms, with no surface and no hydrogen of their own. A learned potential cooled each from a melt, at 10 K/ps from 1,900 to 700 K, at no pressure. r²SCAN relaxed the cells to zero pressure, though a cube keeps a shear stress of about 1 GPa, and aged them: it put a vacancy (neutral, and +2) or a proton at each O, or a hydride beside each metal atom, relaxed, undid that and relaxed again, and kept any form that was over 0.04 eV lower with no O–O or metal–metal bond. A wider search can still find lower ones. A sputtered or ALD film isn't made so, and its structure may differ.", "known_errors": "At 34 sites r²SCAN's search was repeated with twice the effort and another seed. Of their 50 lowest barriers, 37 stayed within 0.05 eV. The rest moved by a median of 24%, and three several-fold, mostly as the defect began in another form. At the full cutoff and with opposite finite differences, 12 hops' r²SCAN prefactors moved by 0.08 of a decade (root mean square; 20%), but the harmonic approximation itself wasn't tested. Converged again in cells eight times as large, in r²SCAN at the lower cutoff, 61 barriers moved by 0.10 eV (root mean square; 12% of their mean), and most where the defect rearranges the film widely. Nine more had saddles whose filled level lay over r²SCAN's conduction edge or within 0.3 eV of it, and at least four of those ionised. Even with their electrons kept at the defect, the nine fell by 25% on average (17% in HSE06 at those structures), and two by over 75%. At the same structures, 31 r²SCAN barriers differed in VASP by 0.05 eV (root mean square; 6%). Against the RPA at the same structures, 36 barriers of defects with H were on average 12% lower in r²SCAN, and 7 to 8% in HSE06 and DD-PBE0, while HISS's scattered by 12%. For 24 of bare vacancies, the root mean square difference was 5% in HSE06 and DD-PBE0, 10% in r²SCAN and 14% in HISS. ", "lab_check": "We found no measured barrier or rate that is known to be this defect's, so these values are unchecked. Models of films' anneals and transistors' drift that were built on like calculations have missed their tests against measurements.", "cell": {"atoms": "In42 Ga14 Zn14 O98", "side_Å": 13.0, "film's_density_g/cm³": 6.27}, "site": "cell 3, site 71 (In2GaZn), an O that was chosen at random, apart from its cell's others", "charges": [{"charge": "+2", "start": {"vacant_O_site_in_the_perfect_film": {"its_metals_(and_how_many_O_each_has)": "Ga at 1.84 Å (4 O), Zn at 2.11 Å (4 O), In at 2.17 Å (6 O), In at 2.32 Å (6 O)", "Bader_charge_e": -1.31, "electron's_potential_energy_over_the_mean_at_O_eV": 0.06}}, "search": "12 relaxations at neighbouring places, 20 NEBs and 23 saddles", "hops": [{"hop": "the vacancy moves", "saddles_on_the_way": 1, "film's_change": {"furthest_move": "O by 2.18 Å", "move_over_0.5_Å": "3 O and 1 Ga", "bonds_broken": "2 In–O", "bonds_made": "1 In–O"}, "saddle": {"its_unstable_mode_moves_most": "O", "moving_O's_metals": "Ga at 1.78 Å (4 O), Zn at 1.93 Å (4 O)", "atoms_within_3.5_Å_of_the_moving_O_xyz": "O 0.00 0.00 0.00; Ga -0.73 1.15 -1.15; Zn -0.93 -0.99 1.38; O 0.21 -2.43 0.82; In 0.19 -2.40 -1.33; O 0.71 2.14 -1.83; O -0.87 0.14 -2.80; O 2.98 0.31 0.20; In 2.36 -1.76 0.83; O -2.36 1.84 -0.66; In 2.04 1.24 2.02; O -1.63 0.23 2.71; O -2.90 -1.25 0.71; O 2.27 -2.04 -1.26; O 1.99 -0.81 2.68", "imaginary_wavenumber_cm⁻¹": 159}, "end": {"metals_about_the_emptied_site": "In2Ga"}, "end_over_the_start_eV": {"r²SCAN": -0.54, "HSE06": -0.53, "DD-PBE0": -0.53, "HISS": -0.54, "HSE06, relaxed": -0.55}, "barrier_eV": {"r²SCAN": 0.42, "HSE06": 0.46, "DD-PBE0": 0.47, "HISS": 0.53, "HSE06, relaxed": 0.47}, "barrier's_range_across_methods": {"eV": 0.11, "percent_of_their_mean": 23}, "zero-point_change_eV": -0.02, "rates": {"100 °C": {"prefactor_THz": 10.0, "log10_of_the_rate_per_second": {"r²SCAN": 7.3, "HSE06": 6.7, "DD-PBE0": 6.7, "HISS": 5.9, "HSE06, relaxed": 6.7}, "range_in_decades": 1.4}, "250 °C": {"prefactor_THz": 9.6, "log10_of_the_rate_per_second": {"r²SCAN": 8.9, "HSE06": 8.5, "DD-PBE0": 8.5, "HISS": 7.9, "HSE06, relaxed": 8.5}, "range_in_decades": 1.0}, "400 °C": {"prefactor_THz": 9.4, "log10_of_the_rate_per_second": {"r²SCAN": 9.8, "HSE06": 9.5, "DD-PBE0": 9.5, "HISS": 9.0, "HSE06, relaxed": 9.5}, "range_in_decades": 0.8}}}, {"hop": "the vacancy moves", "saddles_on_the_way": 4, "film's_change": {"furthest_move": "O by 3.04 Å", "move_over_0.5_Å": "14 O, 2 Ga, 4 In and 1 Zn", "bonds_broken": "7 In–O, 2 Ga–O and 4 Zn–O", "bonds_made": "9 In–O, 2 Ga–O and 4 Zn–O"}, "saddle": {"its_unstable_mode_moves_most": "O", "moving_O's_metals": "Ga at 1.76 Å (3 O), In at 2.16 Å (6 O), In at 2.46 Å (6 O)", "atoms_within_3.5_Å_of_the_moving_O_xyz": "O 0.00 0.00 0.00; Ga 1.28 -0.58 -1.06; In -1.46 -1.03 1.21; In -0.54 2.28 0.75; Zn -2.02 1.05 -1.35; O -1.22 0.88 2.21; O -0.61 2.42 -1.36; O -2.83 -0.56 -0.47; O 1.40 2.09 1.55; O 1.42 -2.34 -1.41; O 0.33 -1.43 2.85; O 2.65 0.35 -1.79; In 0.99 0.61 3.03; O -0.77 -3.02 0.92; O -1.41 -2.08 -2.42", "imaginary_wavenumber_cm⁻¹": 33}, "end": {"metals_about_the_emptied_site": "InGaZn"}, "end_over_the_start_eV": {"r²SCAN": -1.45, "HSE06": -1.36, "DD-PBE0": -1.36, "HISS": -1.24, "HSE06, relaxed": -1.37}, "barrier_eV": {"r²SCAN": 0.44, "HSE06": 0.52, "DD-PBE0": 0.53, "HISS": 0.63, "HSE06, relaxed": 0.51}, "barrier's_range_across_methods": {"eV": 0.19, "percent_of_their_mean": 36}, "zero-point_change_eV": -0.06, "other_saddles_that_slow_it": [{"over_r²SCAN's_highest_eV": {"r²SCAN": -0.17, "HSE06": -0.27, "DD-PBE0": -0.27, "HISS": -0.37}, "imaginary_wavenumber_cm⁻¹": 81, "zero-point_change_eV": -0.01, "prefactor_THz": {"100 °C": 2.5, "250 °C": 2.5, "400 °C": 2.5}}, {"over_r²SCAN's_highest_eV": {"r²SCAN": -0.18, "HSE06": -0.34, "DD-PBE0": -0.35, "HISS": -0.52}, "imaginary_wavenumber_cm⁻¹": 39, "zero-point_change_eV": 0.01, "prefactor_THz": {"100 °C": 2.6, "250 °C": 2.8, "400 °C": 2.9}}, {"over_r²SCAN's_highest_eV": {"r²SCAN": -0.25, "HSE06": -0.3, "DD-PBE0": -0.3, "HISS": -0.34}, "imaginary_wavenumber_cm⁻¹": 108, "zero-point_change_eV": -0.02, "prefactor_THz": {"100 °C": 6.8, "250 °C": 6.2, "400 °C": 6.0}}], "rates": {"100 °C": {"prefactor_THz": 190.0, "log10_of_the_rate_per_second": {"r²SCAN": 8.1, "HSE06": 7.2, "DD-PBE0": 7.1, "HISS": 5.8, "HSE06, relaxed": 7.4}, "range_in_decades": 2.3}, "250 °C": {"prefactor_THz": 170.0, "log10_of_the_rate_per_second": {"r²SCAN": 9.4, "HSE06": 9.1, "DD-PBE0": 9.0, "HISS": 8.1, "HSE06, relaxed": 9.2}, "range_in_decades": 1.3}, "400 °C": {"prefactor_THz": 160.0, "log10_of_the_rate_per_second": {"r²SCAN": 10.0, "HSE06": 10.0, "DD-PBE0": 10.0, "HISS": 9.4, "HSE06, relaxed": 10.1}, "range_in_decades": 0.7}}, "notes": ["Its rates count the other saddles given too, while the barrier and the prefactor beside them are those of r²SCAN's highest alone. A height over it is from single points at both saddles, as the search left them, with spin tested only at a narrow gap. Relaxed HSE06 takes HSE06's."]}, {"hop": "the vacancy moves", "saddles_on_the_way": 4, "film's_change": {"furthest_move": "O by 1.74 Å", "move_over_0.5_Å": "11 O, 3 In, 2 Ga and 2 Zn", "bonds_broken": "5 In–O, 2 Ga–O and 2 Zn–O", "bonds_made": "6 In–O, 2 Ga–O and 3 Zn–O"}, "saddle": {"its_unstable_mode_moves_most": "O", "moving_O's_metals": "In at 2.12 Å (5 O), In at 2.14 Å (5 O), In at 2.22 Å (6 O)", "atoms_within_3.5_Å_of_the_moving_O_xyz": "O 0.00 0.00 0.00; In 1.54 1.22 -0.78; In -0.39 -0.99 1.85; In -2.05 0.72 -0.47; Ga 0.03 -1.88 -1.89; O -1.67 -1.62 -1.43; O -2.64 -0.70 0.97; O 3.06 -0.06 0.02; O 1.59 -1.25 2.53; O -1.71 2.76 0.11; O 1.35 -1.10 -2.81; O 0.69 2.15 -2.44", "imaginary_wavenumber_cm⁻¹": 70}, "end": {"metals_about_the_emptied_site": "In3"}, "end_over_the_start_eV": {"r²SCAN": 0.24, "HSE06": 0.3, "DD-PBE0": 0.31, "HISS": 0.38, "HSE06, relaxed": 0.28}, "barrier_eV": {"r²SCAN": 0.46, "HSE06": 0.55, "DD-PBE0": 0.56, "HISS": 0.64, "HSE06, relaxed": 0.52}, "barrier's_range_across_methods": {"eV": 0.18, "percent_of_their_mean": 34}, "zero-point_change_eV": -0.05, "rates": {"100 °C": {"prefactor_THz": 47.0, "log10_of_the_rate_per_second": {"r²SCAN": 7.5, "HSE06": 6.2, "DD-PBE0": 6.2, "HISS": 5.0, "HSE06, relaxed": 6.6}, "range_in_decades": 2.5}, "250 °C": {"prefactor_THz": 42.0, "log10_of_the_rate_per_second": {"r²SCAN": 9.2, "HSE06": 8.3, "DD-PBE0": 8.3, "HISS": 7.4, "HSE06, relaxed": 8.6}, "range_in_decades": 1.8}, "400 °C": {"prefactor_THz": 40.0, "log10_of_the_rate_per_second": {"r²SCAN": 10.2, "HSE06": 9.5, "DD-PBE0": 9.4, "HISS": 8.8, "HSE06, relaxed": 9.7}, "range_in_decades": 1.4}}}]}, {"charge": "0", "start": {"vacant_O_site_in_the_perfect_film": {"its_metals_(and_how_many_O_each_has)": "Ga at 1.84 Å (4 O), Zn at 2.11 Å (4 O), In at 2.17 Å (6 O), In at 2.32 Å (6 O)", "Bader_charge_e": -1.31, "electron's_potential_energy_over_the_mean_at_O_eV": 0.06}, "trapped_electrons": {"of_the_highest_filled_level": "In with 4 O has 17% (and gains 0.63 e), Ga with 3 O has 17% (and gains 0.56 e)", "closest_of_those_metals": "In–Ga at 2.73 Å, against 3.58 in the perfect film"}}, "search": "13 relaxations at neighbouring places, 16 NEBs and 16 saddles", "ionising": "It can give electrons to the conduction band. In r²SCAN the lowest such way found has its top 0.44 eV over the start. That is only an upper bound, and has no rate, since the band lies well over its true edge at this k-point. That way is lower than any hop that was found at this charge, so in r²SCAN it would probably ionise first.", "hops": [{"hop": "the vacancy moves", "saddles_on_the_way": 3, "at_the_highest": "a rearrangement on the way", "film's_change": {"furthest_move": "O by 2.63 Å", "move_over_0.5_Å": "3 O, 2 Zn and 1 In", "bonds_broken": "2 In–O and 3 Zn–O", "bonds_made": "4 In–O and 2 Zn–O"}, "saddle": {"its_unstable_mode_moves_most": "O", "moving_O's_metals": "Ga at 1.79 Å (3 O), In at 2.42 Å (6 O), In at 2.46 Å (6 O), In at 2.59 Å (6 O)", "atoms_within_3.5_Å_of_the_moving_O_xyz": "O 0.00 0.00 0.00; Ga -1.38 -1.11 0.24; In 0.03 1.92 1.48; In 0.50 1.84 -1.55; In 2.53 -0.11 0.54; O 1.96 1.79 -0.05; In -0.09 -1.12 -2.49; O 1.60 0.73 2.35; O -1.18 -2.83 -0.43; O -0.67 3.06 -0.18; O -1.28 1.42 -2.52; O 1.51 0.43 -2.80; O -2.98 -0.82 0.95; O 2.13 -1.99 1.47; O -1.56 1.25 2.69", "imaginary_wavenumber_cm⁻¹": 142}, "end": {"trapped_electrons": {"of_the_highest_filled_level": "In with 4 O has 19% (and gains 0.58 e), Ga with 3 O has 19% (and gains 0.56 e)", "closest_of_those_metals": "In–Ga at 2.84 Å, against 3.28 in the perfect film"}, "metals_about_the_emptied_site": "In2Ga"}, "end_over_the_start_eV": {"r²SCAN": 0.38, "HSE06": 0.33, "DD-PBE0": 0.32, "HISS": 0.19, "HSE06, relaxed": 0.37}, "barrier_eV": {"r²SCAN": 0.88, "HSE06": 1.11, "DD-PBE0": 1.21, "HISS": 1.5, "HSE06, relaxed": 1.16}, "barrier's_range_across_methods": {"eV": 0.62, "percent_of_their_mean": 53}, "zero-point_change_eV": -0.05, "other_saddles_that_slow_it": [{"over_r²SCAN's_highest_eV": {"r²SCAN": -0.1, "HSE06": -0.37, "DD-PBE0": -0.46, "HISS": -0.87}, "imaginary_wavenumber_cm⁻¹": 54, "zero-point_change_eV": 0.05, "prefactor_THz": {"100 °C": 0.26, "250 °C": 0.34, "400 °C": 0.39}}], "rates": {"100 °C": {"prefactor_THz": 240.0, "log10_of_the_rate_per_second": {"DD-PBE0": -2.0}}, "250 °C": {"prefactor_THz": 230.0, "log10_of_the_rate_per_second": {"DD-PBE0": 2.7}}, "400 °C": {"prefactor_THz": 230.0, "log10_of_the_rate_per_second": {"DD-PBE0": 5.2}}}, "notes": ["At the saddle, in r²SCAN, HSE06, HISS and relaxed HSE06, the highest filled level lies over the conduction edge or within 0.3 eV of it, so in a larger cell the band may take its electrons.", "Its rates count the other saddle given too, while the barrier and the prefactor beside them are those of r²SCAN's highest alone. A height over it is from single points at both saddles, as the search left them, with spin tested only at a narrow gap."]}]}], "note_on_the_runs": "A run of rough relaxations has up to four, with the time of all and the steps of the longest.", "run_times": ["rough r²SCAN relaxations of a search, in our DFT code, 7 runs (167 atoms): 53 to 424 s each on 8 vCPUs (AMD EPYC).", "rough r²SCAN bands, with their saddles and descents, in our DFT code, 36 runs (167 atoms): 192 to 1,463 s each on 8 vCPUs (AMD EPYC).", "r²SCAN saddle search and single point, in our DFT code, 5 runs (167 atoms): 304 to 481 s each on 8 vCPUs (AMD EPYC, Intel Xeon).", "single points in HSE06, DD-PBE0, HISS, with the search for lower states, in our DFT code, 8 runs (167 atoms): 37 to 124 s each on one H200.", "HSE06 saddle search and single point, in our DFT code, 4 runs (167 atoms): 27 to 47 s each on one H200.", "r²SCAN relaxation and single point, in our DFT code, 4 runs (167 atoms): 218 to 298 s each on 8 vCPUs (AMD EPYC).", "HSE06 relaxation and single point, in our DFT code, 4 runs (167 atoms): 21 to 28 s each on one H200.", "the whole cell's rough r²SCAN force constants, by finite differences, in our DFT code, 6 runs (167 atoms): 172 to 219 s each on one H200.", "the whole cell's rough r²SCAN force constants, by finite differences, in our DFT code, 4 runs (167 atoms): 182 to 248 s each on one H100.", "single points in r²SCAN, HSE06, DD-PBE0, HISS, with the search for lower states, in our DFT code, 8 runs (167 atoms): 44 to 153 s each on one H100."]}